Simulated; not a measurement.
{"series": "The clean faces of VAl3 in I4/mmm (139)", "what_changes": "the face and its ending", "about": "These values are gathered from the members' own records, and the series may have further members that aren't given here. A pair of members is compared in the methods that have both. The methods disagree on it if two put it in opposite orders, each by more than any stated margin, and it's otherwise too close to tell if one is within that margin. Signs are counted likewise. A percentage is null where the mean size is within the margin. Agreement between methods doesn't show that they're right.", "quantities": [{"quantity": "the surface energy, in J/m²", "methods_and_checks": ["Plane-wave PAW DFT, with no Hubbard U or spin–orbit coupling. rev-vdW-DF2 made the structures, and the other functionals are single points on those. Each energy had a search for lower electronic states, and is extrapolated to no smearing. optB88-vdW is close kin to rev-vdW-DF2, so their agreement shows little, and RPBE has no dispersion, which leaves layered and molecular crystals strained or unbound. Each slab is at least 12 Å thick, with the same ending on both sides and its middle held, and was shaken and relaxed in the face's smallest cell, so no larger reconstruction was searched. optB88-vdW and RPBE have spin on a slab only where rev-vdW-DF2 found a moment. Only up to nine faces with the smallest cells were tried, and none whose two sides can't be alike. Surface energies are at the middle of the range of chemical potentials, whose limits are where the film lies beside its neighbours among the solids that were calculated, by each functional's static energies. The indices are those of a cell with sides of 3.755, 3.755 and 8.294 Å. These surface energies and work functions haven't been checked against measurements."], "members": [{"member": "(110), ending 2, whose outer planes as cut, with their depths in Å, are Al2 0.0; AlV 1.3; Al2 2.7; AlV 4.0", "rev-vdW-DF2": 1.49, "r²SCAN+rVV10": 1.68, "optB88-vdW": 1.37, "RPBE": 1.24}, {"member": "(112), whose outer planes as cut, with their depths in Å, are Al3V 0.0; Al3V 2.2; Al3V 4.5; Al3V 6.7", "rev-vdW-DF2": 1.71, "r²SCAN+rVV10": 1.79, "optB88-vdW": 1.58, "RPBE": 1.38}, {"member": "(103), ending 4, whose outer planes as cut, with their depths in Å, are Al 0.0; Al 0.6; Al 1.1; V 1.7", "rev-vdW-DF2": 1.74, "r²SCAN+rVV10": 1.96, "optB88-vdW": 1.61, "RPBE": 1.53}, {"member": "(101), ending 4, whose outer planes as cut, with their depths in Å, are Al 0.0; Al 0.9; Al 1.7; V 2.6", "rev-vdW-DF2": 1.78, "r²SCAN+rVV10": 2.02, "optB88-vdW": 1.66, "RPBE": 1.56}, {"member": "(211), ending 4, whose outer planes as cut, with their depths in Å, are Al 0.0; Al 0.4; Al 0.8; V 1.2", "rev-vdW-DF2": 1.79, "r²SCAN+rVV10": 2.01, "optB88-vdW": 1.67, "RPBE": 1.56}, {"member": "(213), ending 1, whose outer planes as cut, with their depths in Å, are Al 0.0; Al 0.4; V 0.7; Al 1.1", "rev-vdW-DF2": 1.8, "r²SCAN+rVV10": 1.93, "optB88-vdW": 1.67, "RPBE": 1.51}, {"member": "(213), ending 4, whose outer planes as cut, with their depths in Å, are Al 0.0; Al 0.4; Al 0.7; V 1.1", "rev-vdW-DF2": 1.86, "r²SCAN+rVV10": 1.98, "optB88-vdW": 1.73, "RPBE": 1.57}, {"member": "(001), ending 2, whose outer planes as cut, with their depths in Å, are Al2 0.0; AlV 2.1; Al2 4.1; AlV 6.2", "rev-vdW-DF2": 1.87, "r²SCAN+rVV10": 2.11, "optB88-vdW": 1.76, "RPBE": 1.68}, {"member": "(101), ending 1, whose outer planes as cut, with their depths in Å, are Al 0.0; Al 0.9; V 1.7; Al 2.6", "rev-vdW-DF2": 1.91, "r²SCAN+rVV10": 2.13, "optB88-vdW": 1.78, "RPBE": 1.68}, {"member": "(100), whose outer planes as cut, with their depths in Å, are Al3V 0.0; Al3V 1.9; Al3V 3.8; Al3V 5.6", "rev-vdW-DF2": 2.04, "r²SCAN+rVV10": 2.2, "optB88-vdW": 1.92, "RPBE": 1.75}, {"member": "(103), ending 1, whose outer planes as cut, with their depths in Å, are Al 0.0; Al 0.6; V 1.1; Al 1.7", "rev-vdW-DF2": 2.06, "r²SCAN+rVV10": 2.23, "optB88-vdW": 1.92, "RPBE": 1.8}, {"member": "(213), ending 2, whose outer planes as cut, with their depths in Å, are Al 0.0; V 0.4; Al 0.7; Al 1.1", "rev-vdW-DF2": 2.06, "r²SCAN+rVV10": 2.14, "optB88-vdW": 1.92, "RPBE": 1.73}, {"member": "(102), whose outer planes as cut, with their depths in Å, are Al3V 0.0; Al3V 1.4; Al3V 2.8; Al3V 4.2", "rev-vdW-DF2": 2.15, "r²SCAN+rVV10": 2.23, "optB88-vdW": 2.01, "RPBE": 1.82}, {"member": "(211), ending 1, whose outer planes as cut, with their depths in Å, are Al 0.0; Al 0.4; V 0.8; Al 1.2", "rev-vdW-DF2": 2.16, "r²SCAN+rVV10": 2.35, "optB88-vdW": 2.02, "RPBE": 1.9}, {"member": "(211), ending 2, whose outer planes as cut, with their depths in Å, are Al 0.0; V 0.4; Al 0.8; Al 1.2", "rev-vdW-DF2": 2.2, "r²SCAN+rVV10": 2.31, "optB88-vdW": 2.06, "RPBE": 1.88}, {"member": "(213), ending 3, whose outer planes as cut, with their depths in Å, are V 0.0; Al 0.4; Al 0.7; Al 1.1", "rev-vdW-DF2": 2.36, "r²SCAN+rVV10": 2.35, "optB88-vdW": 2.21, "RPBE": 1.97}, {"member": "(101), ending 2, whose outer planes as cut, with their depths in Å, are Al 0.0; V 0.9; Al 1.7; Al 2.6", "rev-vdW-DF2": 2.39, "r²SCAN+rVV10": 2.44, "optB88-vdW": 2.24, "RPBE": 2.06}, {"member": "(001), ending 1, whose outer planes as cut, with their depths in Å, are AlV 0.0; Al2 2.1; AlV 4.1; Al2 6.2", "rev-vdW-DF2": 2.42, "r²SCAN+rVV10": 2.58, "optB88-vdW": 2.27, "RPBE": 2.06}, {"member": "(211), ending 3, whose outer planes as cut, with their depths in Å, are V 0.0; Al 0.4; Al 0.8; Al 1.2", "rev-vdW-DF2": 2.43, "r²SCAN+rVV10": 2.45, "optB88-vdW": 2.28, "RPBE": 2.05}, {"member": "(103), ending 2, whose outer planes as cut, with their depths in Å, are Al 0.0; V 0.6; Al 1.1; Al 1.7", "rev-vdW-DF2": 2.47, "r²SCAN+rVV10": 2.53, "optB88-vdW": 2.31, "RPBE": 2.12}, {"member": "(110), ending 1, whose outer planes as cut, with their depths in Å, are AlV 0.0; Al2 1.3; AlV 2.7; Al2 4.0", "rev-vdW-DF2": 2.54, "r²SCAN+rVV10": 2.59, "optB88-vdW": 2.39, "RPBE": 2.18}, {"member": "(103), ending 3, whose outer planes as cut, with their depths in Å, are V 0.0; Al 0.6; Al 1.1; Al 1.7", "rev-vdW-DF2": 2.69, "r²SCAN+rVV10": 2.68, "optB88-vdW": 2.53, "RPBE": 2.29}, {"member": "(101), ending 3, whose outer planes as cut, with their depths in Å, are V 0.0; Al 0.9; Al 1.7; Al 2.6", "rev-vdW-DF2": 2.98, "r²SCAN+rVV10": 2.91, "optB88-vdW": 2.81, "RPBE": 2.52}], "agreement": {"margin": 0.03, "all methods": {"on_each_member's_sign": {"agree": 23, "disagree": 0}, "on_each_pair's_order": {"agree": 224, "disagree": 3, "too_close_to_tell": 26}}, "r²SCAN+rVV10 against rev-vdW-DF2": {"on_each_member's_sign": {"agree": 23, "disagree": 0}, "on_each_pair's_order": {"agree": 227, "disagree": 3, "too_close_to_tell": 23}, "mean_difference": 0.117, "mean_absolute_difference_as_percent_of_the_mean_size": 5.9, "mean_absolute_difference_in_changes_between_members_as_percent_of_their_mean_size": 24.6}, "optB88-vdW against rev-vdW-DF2": {"on_each_member's_sign": {"agree": 23, "disagree": 0}, "on_each_pair's_order": {"agree": 239, "disagree": 0, "too_close_to_tell": 14}, "mean_difference": -0.138, "mean_absolute_difference_as_percent_of_the_mean_size": 6.5, "mean_absolute_difference_in_changes_between_members_as_percent_of_their_mean_size": 4.2}, "RPBE against rev-vdW-DF2": {"on_each_member's_sign": {"agree": 23, "disagree": 0}, "on_each_pair's_order": {"agree": 232, "disagree": 0, "too_close_to_tell": 21}, "mean_difference": -0.307, "mean_absolute_difference_as_percent_of_the_mean_size": 14.4, "mean_absolute_difference_in_changes_between_members_as_percent_of_their_mean_size": 19.2}}}]}